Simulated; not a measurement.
{"formula": "Rb4P2O7", "space_group": "P6_3/mmc", "property": "effective masses", "method": {"name": "r²SCAN without spin–orbit coupling or phonons, as the bare bands' conductivity masses, averaged over each edge's carriers at 300 K", "program": "The DFT code and BoltzTraP2 26.3.1", "known_error": "We have no test on bands as narrow as its holes', whose masses depend strongly on the functional, and whose real carriers often hop as small polarons, while in our tests the electrons' masses of 12 semiconductors were 8% off HSE06's."}, "notes": ["A carrier's mass is the harmonic mean over directions.", "The distance to the next band is the least at one k-point, among the states within 0.1 eV of the edge.", "Values are capped at 50 mₑ. A heavier mass is only rough, and the interpolation's noise can make it far too light.", "The remaining notes are on the crystal's structure and ground state.", "The gap in r²SCAN is typically 20 to 30% too narrow, by our tests."], "caution": "The crystal's structure or ground state is in some doubt; see the notes after the results.", "values": {"electron_mass_mₑ": 0.57, "electron_masses_by_direction_mₑ": {"in the ab plane": 0.61, "along c": 0.52}, "electron_density_of_states_mass_mₑ": 0.57, "effective_density_of_conduction_states_at_300_K_per_cm3": 1.1e+19, "conduction_bottom_at": "Γ", "distance_to_the_next_conduction_band_eV": 0.43, "hole_mass_mₑ": 5.2, "hole_masses_by_direction_mₑ": {"in the ab plane": 3.5, "along c": "over 50"}, "hole_density_of_states_mass_mₑ": 6.6, "effective_density_of_valence_states_at_300_K_per_cm3": 4.3e+20, "valence_top_at": "Γ", "distance_to_the_next_valence_band_eV": 0.0}, "structure": {"cell": {"a": 6.154, "c": 15.254}, "sites": [["Rb", "2a", 0, 0, 0], ["Rb", "2b", 0, 0, 0.25], ["Rb", "4f", "1/3", "2/3", 0.5812], ["P", "4f", "1/3", "2/3", 0.1443], ["O", "2c", "1/3", "2/3", 0.25], ["O", "12k", 0.1963, 0.3926, 0.1162]], "relaxed_in": "r²SCAN", "starting_structure": "a guess, made by putting other elements into another crystal's structure, and relaxing or resizing it with learned potentials"}, "ground_state": {"method": "r²SCAN", "program": "dft", "energy_above_hull_meV_per_atom": 0, "magnetic_order": "none"}, "notes_on_the_results": {"notes": ["Holes, whose edge lies at Γ: 3.48 mₑ in the ab plane and 140 along c, with a harmonic mean of 5.16. Their density-of-states mass, with all bands and valleys, is 6.60 mₑ. At the edge's own wavevector, the next band lies 0.01 eV lower. Among the states within 0.1 eV of the edge, that vertical distance falls to zero.", "The remaining notes are on the crystal's structure and ground state.", "Learned potentials relaxed some other structures of this formula and put them higher, and DFT didn't calculate them, so one may still be lower."]}, "run_times": {"this_property": ["r²SCAN single point with band energies, 6 runs (26 atoms, 32 k-points): from 6 s (bands at 16 k-points) to 35 s (bands at 320 k-points) on 16 vCPUs, summing to 2.0 min.", "BoltzTraP2, band interpolation and Boltzmann transport (26 atoms, 10 bands, 110 irreducible k-points): 9 s on 4 vCPUs (AMD EPYC).", "Together these used 32 vCPU-minutes."]}}